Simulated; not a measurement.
{"series": "Adsorption of the compounds SiX4 on β-Si₃N₄(0001) with 6.0 OH and 6.0 NH per nm², beyond DFT", "what_changes": "the ligands", "about": "These values are gathered from the members' own records, and the series may have further members that aren't given here. A pair of members is compared in the methods that have both. The methods disagree on it if two put it in opposite orders, each by more than any stated margin, and it's otherwise too close to tell if one is within that margin. Signs are counted likewise. A percentage is null where the mean size is within the margin. Agreement between methods doesn't show that they're right.", "quantities": [{"quantity": "adsorption energy, in eV", "methods_and_checks": ["Plane-wave PAW DFT, with one adsorbate in a periodic slab's cell. A learned potential proposed the poses, r²SCAN+rVV10 relaxed the best, and the other functionals took its lowest structure, which they relaxed again on metals and left as it was elsewhere, so another form may be lower in them. Each value is for the lowest structure found in which the adsorbate stays whole, counted from the clean slab and the free adsorbate, and is negative for binding. A member that reacted in every start, or in effect in its lowest structure, is missing. Reactions weren't searched for and no barrier was calculated, so a member with no remark on a lower product may be only metastable too. Members can also differ in their cell, as each one's coverage shows, and unlike surfaces in their slab's thickness and in how fully they're ended. The methods beyond DFT are single points on r²SCAN+rVV10's structures. The RPA takes the whole slab and PBEsol's orbitals, and rSE adds renormalised single excitations. A CCSD(T)-corrected value is RPA+rSE's on the slab, or failing that r²SCAN+rVV10's, plus CCSD(T)'s difference from it on a capped cluster."], "members": [{"member": "SiH4", "note": "0.7 per nm²; no bond to the surface; counted from a metastable form of the clean slab; in r²SCAN+rVV10 its class is unchecked against measurements; in CCSD(T) its class is unchecked against measurements", "CCSD(T)-corrected": -0.24, "RPA+rSE": -0.26, "RPA": -0.17, "r²SCAN+rVV10": -0.28, "rev-vdW-DF2": -0.23, "RPBE-D3": -0.26, "HSE06-D3": -0.33, "ωB97M-V": -0.32}, {"member": "SiCl4", "note": "0.7 per nm²; no bond to the surface; counted from a metastable form of the clean slab; in r²SCAN+rVV10 its class is unchecked against measurements; in CCSD(T) its class is unchecked against measurements", "CCSD(T)-corrected": -0.36, "RPA+rSE": -0.38, "RPA": -0.3, "r²SCAN+rVV10": -0.41, "rev-vdW-DF2": -0.34, "RPBE-D3": -0.37, "HSE06-D3": -0.48, "ωB97M-V": -0.45}], "agreement": {"margin": 0.05, "all methods": {"on_each_member's_sign": {"agree": 2, "disagree": 0}, "on_each_pair's_order": {"agree": 1, "disagree": 0}}, "RPA+rSE against CCSD(T)-corrected": {"on_each_member's_sign": {"agree": 2, "disagree": 0}, "on_each_pair's_order": {"agree": 1, "disagree": 0}, "mean_difference": -0.02, "mean_absolute_difference_as_percent_of_the_mean_size": 6.7, "mean_absolute_difference_in_changes_between_members_as_percent_of_their_mean_size": 0.0}, "RPA against CCSD(T)-corrected": {"on_each_member's_sign": {"agree": 2, "disagree": 0}, "on_each_pair's_order": {"agree": 1, "disagree": 0}, "mean_difference": 0.065, "mean_absolute_difference_as_percent_of_the_mean_size": 21.7, "mean_absolute_difference_in_changes_between_members_as_percent_of_their_mean_size": 8.3}, "r²SCAN+rVV10 against CCSD(T)-corrected": {"on_each_member's_sign": {"agree": 2, "disagree": 0}, "on_each_pair's_order": {"agree": 1, "disagree": 0}, "mean_difference": -0.045, "mean_absolute_difference_as_percent_of_the_mean_size": 15.0, "mean_absolute_difference_in_changes_between_members_as_percent_of_their_mean_size": 8.3}, "rev-vdW-DF2 against CCSD(T)-corrected": {"on_each_member's_sign": {"agree": 2, "disagree": 0}, "on_each_pair's_order": {"agree": 1, "disagree": 0}, "mean_difference": 0.015, "mean_absolute_difference_as_percent_of_the_mean_size": 5.0, "mean_absolute_difference_in_changes_between_members_as_percent_of_their_mean_size": 8.3}, "RPBE-D3 against CCSD(T)-corrected": {"on_each_member's_sign": {"agree": 2, "disagree": 0}, "on_each_pair's_order": {"agree": 1, "disagree": 0}, "mean_difference": -0.015, "mean_absolute_difference_as_percent_of_the_mean_size": 5.0, "mean_absolute_difference_in_changes_between_members_as_percent_of_their_mean_size": 8.3}, "HSE06-D3 against CCSD(T)-corrected": {"on_each_member's_sign": {"agree": 2, "disagree": 0}, "on_each_pair's_order": {"agree": 1, "disagree": 0}, "mean_difference": -0.105, "mean_absolute_difference_as_percent_of_the_mean_size": 35.0, "mean_absolute_difference_in_changes_between_members_as_percent_of_their_mean_size": 25.0}, "ωB97M-V against CCSD(T)-corrected": {"on_each_member's_sign": {"agree": 2, "disagree": 0}, "on_each_pair's_order": {"agree": 1, "disagree": 0}, "mean_difference": -0.085, "mean_absolute_difference_as_percent_of_the_mean_size": 28.3, "mean_absolute_difference_in_changes_between_members_as_percent_of_their_mean_size": 8.3}}}]}